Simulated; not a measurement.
{"material": "P-31m BaSb₂O₆(10-11) on Pbca HfO₂(010)", "family": "junctions of semiconductors and insulators", "design": {"substrate": "HfO2 Pbca", "film": "BaSb2O6", "fit": 1}, "method": "One abrupt interface between two stoichiometric slabs in vacuum, at 0 K, with the film strained to the substrate. Indices are on the axes of each space group's standard setting. Each crystal was relaxed beforehand in r²SCAN+rVV10 in VASP. The learned potential PET-MAD ranked its faces and endings, and with D3 chose the arrangement, and but for magnetic metals and some other magnets set the film's thinning and inner displacements and each slab's far face, which DFT holds as they are. r²SCAN+rVV10 in our DFT code (PAW, 480 eV, dipole correction) relaxed up to 6 Å on each side of the interface, and the same atoms of each slab alone, for up to three pairs of endings. The values are those of the pair with the highest work of separation less the cost of its two cuts, which is the potential's less what the bare slabs gain in DFT. Band edges are those of the unstrained bulk crystals in HSE06, plus any spin–orbit shift from r²SCAN in VASP, lined up by the atoms' potentials in each slab's middle, and followed to the interface along any field there.", "check_against_measurements": {"summary": "The valence offsets were compared with published measurements on 103 pairs, whatever face was measured, and the conduction offsets on 40, many of them derived from measured gaps. They were 0.91 and 0.93 eV off (root mean square). Half of the valence offsets were within 0.38 eV, but 19 missed by over 1 eV, and the worst by 3.9 eV. Sorted afterwards, those with a face that is said to be made neutral by a partly filled plane, or with a warning of a field, did no better than predicting no change, and those with a gap of over 6 eV were about 1.2 eV off. The work and the dipole are unchecked. About a fifth of the library was added after this comparison: most of its magnets, ordered alloys and semimetals, every crystal of over 24 atoms, and those with Pr, Nd or a noble gas.", "properties": {"valence offset": {"bar": "missed, with a mean error in a change of 0.92 eV, against a bar of 0.35 and 1.76 for predicting no change", "least_change_taken_as_resolved": "0.95 eV"}, "conduction offset": {"bar": "missed, with a mean error in a change of 0.70 eV, against a bar of 0.35 and 1.42 for predicting no change", "least_change_taken_as_resolved": "0.95 eV"}}}, "warnings": ["Nothing tests how far the two crystals would react in time, or whether this interface could be grown. Other faces, endings or oxygen contents can give very different values."], "substrate": {"formula": "HfO2", "space_group": "Pbca", "lattice_lengths_A": [5.037, 9.968, 5.214], "face": "(010)", "cells_in_the_ending": 1, "outer_planes_before_relaxing": "O₂, Hf₂ at 0.9 Å, O₂ at 1.8 Å, O₂ at 2.3 Å", "on_the_relaxed_bare_face": "each element's outermost atom lies at a depth of 0.0 Å for O and 1.0 Å for Hf", "hse06_gap_eV": 6.01, "r2scan_rvv10_gap_without_spin_orbit_coupling_eV": 4.88, "spin_orbit_coupling_included": true, "bare_ionisation_energy_eV": 8.65, "bare_electron_affinity_eV": 2.64}, "film": {"formula": "BaSb2O6", "space_group": "P-31m", "lattice_lengths_A": [5.313, 5.313, 5.758], "face": "(10-11)", "cells_in_the_ending": 1, "outer_planes_before_relaxing": "O₂, Sb at 0.5 Å, BaO at 1.0 Å, O at 1.4 Å", "on_the_relaxed_bare_face": "each element's outermost atom lies at a depth of 0.0 Å for O, 0.7 Å for Sb and 1.0 Å for Ba", "note": "The lattice lengths are the unstrained crystal's, and the bare levels the strained film's.", "hse06_gap_eV": 4.87, "r2scan_rvv10_gap_without_spin_orbit_coupling_eV": 3.77, "spin_orbit_coupling_included": true, "bare_ionisation_energy_eV": 8.51, "bare_electron_affinity_eV": 3.65}, "fit": "2 cells of BaSb₂O₆(10-11) on 3 of HfO₂(010), with [1-210] along [001], in 78.8 Å² and 252 atoms; the film is strained by +2.5% and −1.9% in the plane and +0.1% along its normal", "values": {"valence_offset_eV": -0.3, "conduction_offset_eV": -1.44, "work_of_separation_J_per_m2": 1.95, "shortest_distance_across_A": 1.96, "interface_dipole_eV": -0.44, "alignment": "staggered (type II), with the lower conduction edge in BaSb₂O₆ and the higher valence edge in HfO₂"}, "standard_errors": {}, "definitions": {"valence_offset_eV": "The film's valence edge less the substrate's.", "conduction_offset_eV": "The film's conduction edge less the substrate's.", "work_of_separation_J_per_m2": "The energy to part the interface into two relaxed slabs, with the film still strained.", "shortest_distance_across_A": "The shortest distance between an atom of the substrate and one of the film.", "interface_dipole_eV": "How far joining raises the film's levels against the substrate's, from where a common vacuum level puts them."}, "search": ["the learned potential PET-MAD, with D3's dispersion, relaxed 32 placings, and has a work of separation of 1.91 J/m² for this one", "HfO₂ ends, before relaxing and in one cell of its face, in O₂, Hf₂ at 0.9 Å, O₂ at 1.8 Å, O₂ at 2.3 Å", "BaSb₂O₆ ends, before relaxing and in one cell of its face, in O₂, Sb at 0.5 Å, BaO at 1.0 Å, O at 1.4 Å"], "other_endings": [], "bonding": "shortest distance across 1.96 Å (Sb–O, the film's atom first); contacts within 1.17 times their covalent radii and 0.7 Å of both atoms' shortest: Sb–O 2.5 per nm² at 1.96–1.98 Å, O–Hf 5.1 per nm² at 2.05–2.21 Å, Ba–O 5.1 per nm² at 2.62–2.96 Å", "structure": {"cell_A": [[0.0, 5.214, 0.0], [-15.111, 0.0, 0.0], [0.0, 0.0, 53.76]], "symbols": "O O Hf Hf O O O O Hf Hf O O O O Hf Hf O O O O Hf Hf O O O O Hf Hf O O O O Hf Hf O O O O Hf Hf O O O O Hf Hf O O O O Hf Hf O O O O Hf Hf O O O O Hf Hf O O O O Hf Hf O O O O Hf Hf O O O O Hf Hf O O O O Hf Hf O O O O Hf Hf O O O O Hf Hf O O O O Hf Hf O O O O Hf Hf O O O O Hf Hf O O O O Hf Hf O O O O Hf Hf O O O O Hf Hf O O O O Hf Hf O O O O Sb O Ba O Sb O O O O Sb O Ba O Sb O O O O Sb O Ba O Sb O O O O Sb O Ba O Sb O O O O Sb O Ba O Sb O O O O Sb O Ba O Sb O O O O Sb O Ba O Sb O O O O Sb O Ba O Sb O O O O Sb O Ba O Sb O O O O Sb O Ba O Sb O O O O Sb O Ba O Sb O O O O Sb O Ba O Sb O O", "substrate_atoms": 144, "positions_from_the_learned_potential_A": [[-5.5, 4.41, 6.69], [-8.02, 3.42, 6.69], [-6.38, 2.94, 7.69], [-8.9, 4.88, 7.69], [-7.59, 1.2, 8.5], [-10.11, 1.41, 8.5], [-7.52, 3.92, 9.11], [-5.0, 3.9, 9.11], [-8.8, 2.38, 9.95], [-6.28, 0.23, 9.95], [-9.44, 0.66, 10.89], [-6.92, 1.95, 10.89], [-6.9, 4.57, 11.71], [-9.42, 3.25, 11.71], [-6.27, 2.79, 12.65], [-8.79, 5.03, 12.65], [-5.05, 1.24, 13.56], [-7.57, 1.36, 13.56], [-10.06, 3.97, 14.03], [-7.54, 3.85, 14.03], [-8.84, 2.42, 14.95], [-6.33, 0.18, 14.95], [-8.22, 0.64, 15.88], [-5.7, 1.96, 15.88], [-5.7, 4.57, 16.7], [-8.22, 3.25, 16.7], [-6.33, 2.79, 17.63], [-8.84, 5.03, 17.63], [-7.54, 1.24, 18.55], [-10.06, 1.36, 18.55], [-7.57, 3.97, 19.02], [-5.05, 3.85, 19.02], [-8.79, 2.42, 19.93], [-6.27, 0.18, 19.93], [-9.41, 0.64, 20.86], [-6.9, 1.96, 20.87], [-6.92, 4.55, 21.66], [-9.45, 3.26, 21.68], [-6.29, 2.8, 22.62], [-8.79, 4.98, 22.64], [-5.01, 1.29, 23.55], [-7.54, 1.3, 23.5], [-10.1, 3.92, 24.13], [-7.57, 3.79, 23.97], [-8.82, 2.2, 25.06], [-6.38, 0.17, 24.89], [-8.14, 0.4, 25.76], [-5.92, 2.33, 25.58], [-0.46, 4.41, 6.69], [-2.98, 3.42, 6.69], [-1.35, 2.94, 7.69], [-3.86, 4.88, 7.69], [-2.55, 1.2, 8.5], [-5.07, 1.41, 8.5], [-2.48, 3.92, 9.11], [-15.07, 3.9, 9.11], [-3.77, 2.38, 9.95], [-1.25, 0.23, 9.95], [-4.4, 0.66, 10.89], [-1.88, 1.95, 10.89], [-1.86, 4.57, 11.71], [-4.38, 3.25, 11.71], [-1.23, 2.79, 12.65], [-3.75, 5.03, 12.65], [-0.01, 1.24, 13.56], [-2.53, 1.36, 13.56], [-5.02, 3.97, 14.03], [-2.51, 3.85, 14.03], [-3.81, 2.42, 14.95], [-1.29, 0.18, 14.95], [-3.18, 0.64, 15.88], [-0.66, 1.96, 15.88], [-0.66, 4.57, 16.7], [-3.18, 3.25, 16.7], [-1.29, 2.79, 17.63], [-3.81, 5.03, 17.63], [-2.51, 1.24, 18.55], [-5.02, 1.36, 18.55], [-2.53, 3.97, 19.02], [-0.01, 3.85, 19.02], [-3.75, 2.42, 19.93], [-1.23, 0.18, 19.93], [-4.39, 0.65, 20.88], [-1.86, 1.95, 20.88], [-1.87, 4.55, 21.7], [-4.37, 3.26, 21.68], [-1.23, 2.81, 22.66], [-3.73, 5.04, 22.61], [-15.1, 1.27, 23.53], [-2.52, 1.36, 23.51], [-5.03, 4.05, 23.95], [-2.54, 3.87, 24.16], [-3.85, 2.4, 24.82], [-1.27, 0.32, 25.08], [-2.97, 1.1, 26.0], [-0.48, 1.99, 25.88], [-10.54, 4.41, 6.69], [-13.05, 3.42, 6.69], [-11.42, 2.94, 7.69], [-13.94, 4.88, 7.69], [-12.63, 1.2, 8.5], [-0.03, 1.41, 8.5], [-12.55, 3.92, 9.11], [-10.04, 3.9, 9.11], [-13.84, 2.38, 9.95], [-11.32, 0.23, 9.95], [-14.48, 0.66, 10.89], [-11.96, 1.95, 10.89], [-11.94, 4.57, 11.71], [-14.46, 3.25, 11.71], [-11.3, 2.79, 12.65], [-13.82, 5.03, 12.65], [-10.09, 1.24, 13.56], [-12.6, 1.36, 13.56], [-15.1, 3.97, 14.03], [-12.58, 3.85, 14.03], [-13.88, 2.42, 14.95], [-11.36, 0.18, 14.95], [-13.25, 0.64, 15.88], [-10.74, 1.96, 15.88], [-10.74, 4.57, 16.7], [-13.25, 3.25, 16.7], [-11.36, 2.79, 17.63], [-13.88, 5.03, 17.63], [-12.58, 1.24, 18.55], [-15.1, 1.36, 18.55], [-12.6, 3.97, 19.02], [-10.09, 3.85, 19.02], [-13.82, 2.42, 19.93], [-11.3, 0.18, 19.93], [-14.46, 0.65, 20.86], [-11.95, 1.96, 20.87], [-11.94, 4.57, 21.69], [-14.48, 3.26, 21.67], [-11.3, 2.81, 22.61], [-13.87, 5.01, 22.62], [-10.08, 1.23, 23.45], [-12.59, 1.35, 23.52], [-0.02, 4.0, 24.02], [-12.62, 3.83, 23.97], [-13.91, 2.43, 24.95], [-11.39, 0.23, 24.75], [-13.28, 0.58, 25.77], [-10.53, 1.51, 25.95], [-6.3, 4.1, 47.07], [-3.55, 2.88, 47.05], [-5.27, 2.56, 46.38], [-7.02, 1.56, 46.35], [-2.24, 5.03, 46.04], [-4.69, 0.85, 45.51], [-6.46, 5.12, 45.39], [-8.33, 4.51, 44.96], [-5.43, 3.54, 44.7], [-1.93, 4.13, 43.56], [-6.65, 0.55, 43.5], [-8.46, 5.1, 43.04], [-2.62, 1.52, 42.71], [-5.19, 2.45, 42.35], [-7.74, 3.49, 42.12], [-1.9, 5.11, 41.8], [-3.75, 4.49, 41.32], [-8.42, 0.89, 41.29], [-4.88, 1.51, 39.94], [-2.0, 0.51, 39.91], [-3.85, 5.1, 39.42], [-5.57, 4.12, 39.11], [-8.13, 5.11, 38.81], [-3.13, 3.49, 38.52], [-4.85, 2.5, 38.21], [-6.69, 1.88, 37.73], [-3.81, 0.89, 37.69], [-7.83, 4.11, 36.34], [-4.95, 3.12, 36.31], [-6.79, 2.5, 35.83], [-8.51, 1.51, 35.51], [-3.52, 5.11, 35.22], [-6.08, 0.88, 34.93], [-7.79, 5.11, 34.61], [-2.08, 1.88, 34.13], [-6.75, 3.49, 34.1], [-3.22, 4.11, 32.74], [-7.89, 0.51, 32.71], [-2.18, 2.5, 32.23], [-3.9, 1.52, 31.88], [-6.52, 2.49, 31.57], [-9.06, 3.5, 31.27], [-3.18, 5.1, 31.01], [-5.0, 4.42, 30.63], [-2.13, 3.5, 30.51], [-6.3, 1.23, 29.14], [-3.37, 0.37, 29.05], [-5.18, 4.84, 28.69], [-6.84, 3.8, 28.77], [-1.78, 2.41, 28.13], [-4.53, 3.18, 27.73], [-6.36, 2.32, 27.5], [-8.21, 2.69, 26.96], [-5.65, 0.33, 26.89], [-13.85, 1.5, 47.07], [-11.11, 0.27, 47.05], [-12.82, 5.16, 46.38], [-14.57, 4.17, 46.35], [-9.79, 2.42, 46.04], [-12.25, 3.46, 45.51], [-14.01, 2.51, 45.39], [-0.77, 1.9, 44.96], [-12.99, 0.93, 44.7], [-9.49, 1.52, 43.56], [-14.2, 3.16, 43.5], [-0.9, 2.5, 43.04], [-10.17, 4.13, 42.71], [-12.75, 5.06, 42.35], [-0.19, 0.88, 42.12], [-9.46, 2.5, 41.8], [-11.3, 1.88, 41.32], [-0.87, 3.49, 41.29], [-12.44, 4.11, 39.94], [-9.56, 3.12, 39.91], [-11.41, 2.5, 39.42], [-13.12, 1.51, 39.11], [-0.57, 2.5, 38.81], [-10.69, 0.88, 38.52], [-12.4, 5.11, 38.21], [-14.25, 4.49, 37.73], [-11.37, 3.49, 37.69], [-0.27, 1.51, 36.34], [-12.5, 0.51, 36.31], [-14.35, 5.1, 35.83], [-0.96, 4.12, 35.51], [-11.07, 2.5, 35.22], [-13.63, 3.49, 34.93], [-0.24, 2.5, 34.61], [-9.64, 4.49, 34.13], [-14.31, 0.89, 34.1], [-10.77, 1.51, 32.74], [-0.34, 3.12, 32.71], [-9.74, 5.1, 32.23], [-11.46, 4.13, 31.92], [-14.03, 5.06, 31.59], [-1.48, 0.9, 31.27], [-10.78, 2.5, 31.01], [-12.64, 1.91, 30.65], [-9.71, 0.9, 30.5], [-13.93, 3.87, 29.13], [-10.96, 3.06, 29.07], [-12.78, 2.31, 28.69], [-14.5, 1.32, 28.53], [-9.34, 5.07, 28.1], [-12.09, 0.55, 28.12], [-13.86, 4.98, 27.48], [-0.55, 4.63, 26.81], [-13.01, 3.24, 26.81]], "relaxed_positions_A": [[-5.5, 4.41, 6.69], [-8.02, 3.42, 6.69], [-6.38, 2.94, 7.69], [-8.9, 4.88, 7.69], [-7.59, 1.2, 8.5], [-10.11, 1.41, 8.5], [-7.52, 3.92, 9.11], [-5.0, 3.9, 9.11], [-8.8, 2.38, 9.95], [-6.28, 0.23, 9.95], [-9.44, 0.66, 10.89], [-6.92, 1.95, 10.89], [-6.9, 4.57, 11.71], [-9.42, 3.25, 11.71], [-6.27, 2.79, 12.65], [-8.79, 5.03, 12.65], [-5.05, 1.24, 13.56], [-7.57, 1.36, 13.56], [-10.06, 3.97, 14.03], [-7.54, 3.85, 14.03], [-8.84, 2.42, 14.95], [-6.33, 0.18, 14.95], [-8.22, 0.64, 15.88], [-5.7, 1.96, 15.88], [-5.7, 4.57, 16.7], [-8.22, 3.25, 16.7], [-6.33, 2.79, 17.63], [-8.84, 5.03, 17.63], [-7.54, 1.24, 18.55], [-10.06, 1.36, 18.55], [-7.57, 3.97, 19.02], [-5.05, 3.85, 19.02], [-8.79, 2.42, 19.93], [-6.27, 0.18, 19.93], [-9.4, 0.64, 20.86], [-6.89, 1.96, 20.86], [-6.91, 4.55, 21.66], [-9.44, 3.26, 21.69], [-6.28, 2.8, 22.62], [-8.78, 4.98, 22.64], [-5.01, 1.28, 23.55], [-7.53, 1.3, 23.5], [-10.09, 3.92, 24.14], [-7.56, 3.79, 23.97], [-8.81, 2.21, 25.05], [-6.38, 0.15, 24.88], [-8.15, 0.4, 25.74], [-5.91, 2.34, 25.58], [-0.46, 4.41, 6.69], [-2.98, 3.42, 6.69], [-1.35, 2.94, 7.69], [-3.86, 4.88, 7.69], [-2.55, 1.2, 8.5], [-5.07, 1.41, 8.5], [-2.48, 3.92, 9.11], [-15.07, 3.9, 9.11], [-3.77, 2.38, 9.95], [-1.25, 0.23, 9.95], [-4.4, 0.66, 10.89], [-1.88, 1.95, 10.89], [-1.86, 4.57, 11.71], [-4.38, 3.25, 11.71], [-1.23, 2.79, 12.65], [-3.75, 5.03, 12.65], [-0.01, 1.24, 13.56], [-2.53, 1.36, 13.56], [-5.02, 3.97, 14.03], [-2.51, 3.85, 14.03], [-3.81, 2.42, 14.95], [-1.29, 0.18, 14.95], [-3.18, 0.64, 15.88], [-0.66, 1.96, 15.88], [-0.66, 4.57, 16.7], [-3.18, 3.25, 16.7], [-1.29, 2.79, 17.63], [-3.81, 5.03, 17.63], [-2.51, 1.24, 18.55], [-5.02, 1.36, 18.55], [-2.53, 3.97, 19.02], [-0.01, 3.85, 19.02], [-3.75, 2.42, 19.93], [-1.23, 0.18, 19.93], [-4.39, 0.65, 20.88], [-1.85, 1.96, 20.88], [-1.86, 4.56, 21.71], [-4.35, 3.25, 21.69], [-1.23, 2.81, 22.66], [-3.72, 5.04, 22.6], [-15.1, 1.28, 23.53], [-2.52, 1.37, 23.5], [-5.02, 4.05, 23.95], [-2.53, 3.86, 24.16], [-3.84, 2.4, 24.82], [-1.26, 0.32, 25.08], [-2.97, 1.09, 26.0], [-0.48, 1.99, 25.87], [-10.54, 4.41, 6.69], [-13.05, 3.42, 6.69], [-11.42, 2.94, 7.69], [-13.94, 4.88, 7.69], [-12.63, 1.2, 8.5], [-0.03, 1.41, 8.5], [-12.55, 3.92, 9.11], [-10.04, 3.9, 9.11], [-13.84, 2.38, 9.95], [-11.32, 0.23, 9.95], [-14.48, 0.66, 10.89], [-11.96, 1.95, 10.89], [-11.94, 4.57, 11.71], [-14.46, 3.25, 11.71], [-11.3, 2.79, 12.65], [-13.82, 5.03, 12.65], [-10.09, 1.24, 13.56], [-12.6, 1.36, 13.56], [-15.1, 3.97, 14.03], [-12.58, 3.85, 14.03], [-13.88, 2.42, 14.95], [-11.36, 0.18, 14.95], [-13.25, 0.64, 15.88], [-10.74, 1.96, 15.88], [-10.74, 4.57, 16.7], [-13.25, 3.25, 16.7], [-11.36, 2.79, 17.63], [-13.88, 5.03, 17.63], [-12.58, 1.24, 18.55], [-15.1, 1.36, 18.55], [-12.6, 3.97, 19.02], [-10.09, 3.85, 19.02], [-13.82, 2.42, 19.93], [-11.3, 0.18, 19.93], [-14.45, 0.64, 20.86], [-11.94, 1.96, 20.87], [-11.93, 4.58, 21.69], [-14.47, 3.26, 21.68], [-11.3, 2.8, 22.6], [-13.87, 5.02, 22.62], [-10.08, 1.23, 23.45], [-12.59, 1.36, 23.52], [-0.01, 4.0, 24.02], [-12.61, 3.83, 23.97], [-13.91, 2.43, 24.94], [-11.38, 0.23, 24.75], [-13.28, 0.57, 25.75], [-10.54, 1.52, 25.94], [-6.32, 4.11, 47.05], [-3.57, 2.89, 47.03], [-5.29, 2.56, 46.36], [-7.04, 1.57, 46.33], [-2.26, 5.04, 46.02], [-4.71, 0.86, 45.49], [-6.48, 5.13, 45.37], [-8.35, 4.51, 44.94], [-5.45, 3.54, 44.68], [-1.95, 4.13, 43.54], [-6.67, 0.55, 43.48], [-8.48, 5.11, 43.02], [-2.63, 1.52, 42.69], [-5.21, 2.46, 42.33], [-7.76, 3.49, 42.1], [-1.92, 5.11, 41.78], [-3.77, 4.49, 41.3], [-8.44, 0.89, 41.27], [-4.9, 1.51, 39.92], [-2.02, 0.51, 39.88], [-3.87, 5.11, 39.4], [-5.58, 4.12, 39.09], [-8.15, 5.11, 38.79], [-3.15, 3.49, 38.5], [-4.87, 2.51, 38.18], [-6.71, 1.89, 37.7], [-3.83, 0.89, 37.67], [-7.85, 4.12, 36.32], [-4.97, 3.12, 36.29], [-6.81, 2.5, 35.81], [-8.53, 1.52, 35.49], [-3.53, 5.11, 35.2], [-6.09, 0.88, 34.9], [-7.81, 5.11, 34.59], [-2.1, 1.89, 34.11], [-6.77, 3.5, 34.07], [-3.24, 4.12, 32.72], [-7.91, 0.51, 32.69], [-2.2, 2.5, 32.21], [-3.91, 1.52, 31.87], [-6.53, 2.49, 31.55], [-9.07, 3.51, 31.26], [-3.2, 5.11, 31.0], [-5.0, 4.43, 30.62], [-2.14, 3.51, 30.5], [-6.31, 1.23, 29.12], [-3.39, 0.38, 29.04], [-5.19, 4.84, 28.68], [-6.84, 3.8, 28.76], [-1.78, 2.41, 28.11], [-4.53, 3.18, 27.74], [-6.35, 2.32, 27.49], [-8.2, 2.68, 26.95], [-5.65, 0.31, 26.88], [-13.87, 1.5, 47.05], [-11.12, 0.28, 47.03], [-12.84, 5.17, 46.36], [-14.59, 4.18, 46.33], [-9.81, 2.43, 46.02], [-12.27, 3.46, 45.49], [-14.03, 2.52, 45.37], [-0.79, 1.91, 44.94], [-13.01, 0.94, 44.68], [-9.5, 1.53, 43.54], [-14.22, 3.16, 43.48], [-0.92, 2.5, 43.02], [-10.19, 4.13, 42.69], [-12.76, 5.06, 42.33], [-0.21, 0.88, 42.1], [-9.48, 2.51, 41.78], [-11.32, 1.89, 41.3], [-0.88, 3.5, 41.27], [-12.46, 4.12, 39.92], [-9.58, 3.12, 39.88], [-11.42, 2.5, 39.4], [-13.14, 1.52, 39.09], [-0.59, 2.51, 38.79], [-10.71, 0.88, 38.5], [-12.42, 5.11, 38.18], [-14.27, 4.49, 37.7], [-11.38, 3.5, 37.67], [-0.29, 1.51, 36.32], [-12.52, 0.51, 36.29], [-14.37, 5.11, 35.81], [-0.97, 4.12, 35.49], [-11.09, 2.51, 35.2], [-13.65, 3.49, 34.9], [-0.26, 2.51, 34.59], [-9.66, 4.49, 34.11], [-14.33, 0.89, 34.07], [-10.79, 1.51, 32.72], [-0.36, 3.12, 32.69], [-9.76, 5.11, 32.21], [-11.47, 4.14, 31.9], [-14.05, 5.07, 31.57], [-1.49, 0.9, 31.26], [-10.79, 2.51, 31.0], [-12.64, 1.91, 30.63], [-9.72, 0.91, 30.49], [-13.92, 3.88, 29.11], [-10.97, 3.05, 29.06], [-12.78, 2.32, 28.68], [-14.49, 1.32, 28.52], [-9.33, 5.08, 28.08], [-12.09, 0.56, 28.1], [-13.86, 4.99, 27.48], [-0.54, 4.63, 26.8], [-13.01, 3.24, 26.8]], "largest_force_eV_per_A": 0.036}, "run_times": ["structure search with the learned potential PET-MAD and D3 (252 atoms): 931 s on 16 vCPUs (AMD EPYC).", "r²SCAN+rVV10 potentials and edges of a bulk crystal in our DFT code, 2 runs (9 to 24 atoms): 5 to 12 s each on 16 vCPUs (AMD EPYC, Intel Xeon).", "HSE06 band edges of a bulk crystal in our DFT code (24 atoms): 25 s on 60 vCPUs (AMD EPYC).", "HSE06 band edges of a bulk crystal in our DFT code (9 atoms): 8 s on 16 vCPUs (AMD EPYC).", "r²SCAN+rVV10 relaxation of a slab in our DFT code, 3 runs (108 to 252 atoms): 133 to 1,261 s each on 16 vCPUs (Intel Xeon).", "r²SCAN+rVV10 single point of a slab in our DFT code, 3 runs (108 to 252 atoms): 93 to 930 s each on 16 vCPUs (AMD EPYC, Intel Xeon)."]}